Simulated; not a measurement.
{"material": "amorphous C₈₅Si₁₅ at 3.022 g/cm³", "nominal_atomic_percent": {"C": 85.0, "Si": 15.0}, "how_its_cells_were_made": "Learned potentials (NEPs) cooled 6 melts of about 100 atoms (starting temperature 4800 to 4900 K) at 42 to 43 K/ps, at the stated density. Of several coolings of each, the amorphous one of lowest energy was annealed by the learned potential PET-MAD. The amorphous ones were 2 from NEP89. VASP, in r²SCAN+rVV10 without spin, then relaxed each glass's atoms at 0 K. Springs hindered gas molecules from forming while it was hot. The density is an input. So fast a quench leaves far more dangling bonds than a real film has, and the composition may really crystallise or unmix.", "no_result": "Its thermal conductivity was to be calculated by the theory of Allen and Feldman, in r²SCAN+rVV10 by our DFT code. Our mean needs 3 amorphous cells with a value, and it had 2.", "notes_on_the_results": {"remarks": ["4 of the 6 melts ended with crystallites or stacked layers, and are left out."]}, "run_times": ["r²SCAN+rVV10 relaxation, perturbation theory with a field and Allen–Feldman sums in our DFT code (100 atoms): 540 s on 16 vCPUs (AMD EPYC).", "r²SCAN+rVV10 relaxation, perturbation theory and Allen–Feldman sums in our DFT code (100 atoms): 387 s on 16 vCPUs (AMD EPYC)."]}